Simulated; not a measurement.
{"film": "amorphous In–W–Zn oxide (In:W:Zn = 3:1:2)", "defect": "an oxygen vacancy", "series": "Oxygen vacancies in amorphous In–W–Zn oxide (In:W:Zn = 3:1:2), from site to site", "method": "Plane-wave PAW DFT in our DFT code, at the one k-point (¼, ¼, ¼) and at the film's own fixed lattice. r²SCAN found the structures, with the middle of a smooth cutoff at 330 eV in the searches and then at 540 eV. HSE06, DD-PBE0 and HISS are single points at those structures, at 510 eV. DD-PBE0 has 1/ε∞ = 0.254 of exact exchange, by the film's calculated ε∞, and HISS is a double range-separated hybrid. An even number of electrons was relaxed without spin, and then tested for a lower magnetic state in r²SCAN, but in the hybrids' single points only at saddles with a narrow gap, and where W has about a fifth or more of r²SCAN's highest filled level. \"HSE06, relaxed\" is no single point, but has each structure converged again in HSE06. At each charge DFT relaxed starting structures about the site, and for a full shell that stayed there a learned potential proposed more. The lowest form at the site was taken, which needn't be the lowest in the cell. Where hops were searched, it then settled, step by step, into any lower minimum that it reaches with its electrons kept, either over less than 0.2 eV or, if that minimum is no hop away, by a way no higher than its lowest hop. Values are for the settled form unless they say otherwise. No search was made for single electrons on one or two W ions, which r²SCAN may not hold. A vacancy lies at that O site of the perfect film which is left over when all O are matched to those by the least movement, so it can move while trapped electrons stay on some of the same metals. An ionised one often settles at another site, and its main level then includes that move. Annealing, which wasn't done, would let an ionised one find lower sites and the glass close up further about it, and so raise its levels. Where no other start held two electrons, some moved metals or an O by 1 to 3 Å to make room for them, and how fast such a form arises is unknown. A hop moves an O or H by over 1.5 Å to another site, or changes what an H is bonded to. It keeps any trapped electrons at every minimum and saddle on its way, and in r²SCAN has a barrier back of at least 0.15 eV. Its barrier is r²SCAN's highest saddle over the start, with no zero-point energy or correction for images. Where it has several, those within 0.1 eV of that one were tested too, and some lower ones, as where its prefactor is large. Its rate adds the waiting time over any of them that lengthens the wait by a quarter or more in some method. An untested one may still be the slowest. A rate is along that one way, and counts no time in any minimum but the start. A hop's end may fall further. A single hop may be undone, so these aren't the activation energies of diffusion. Climbing-image nudged elastic bands (NEBs) ran towards the likeliest neighbouring minima. A saddle was sought at each hump, and any that converged was relaxed down both sides, until saddles, or NEBs with no hump, joined the two ends, or a few rounds had run. The lowest hops found are given, with each sort of end in turn. Rates are from harmonic transition-state theory with quantum modes and no thermal expansion, times Skodje and Truhlar's tunnelling factor for a parabolic barrier. A prefactor is one saddle's rate divided by exp(−barrier/kT), so it includes the zero-point energy, which the barrier leaves out. Every method's rate has r²SCAN's prefactor, in which any other mode within 15 cm⁻¹ of zero counts as 15. The modes are the whole cell's, at the lower cutoff. Structures and charges are r²SCAN's. A metal counts as bonded to O and to H within 2.65 and 2.45 Å for In, 2.55 and 2.25 Å for W and 2.5 and 2.25 Å for Zn. A bond to O is broken or made if it passes that by 0.15 Å on both sides. Coordinates are in Å from the O, the vacant site, the H or the middle of two H.", "film's_making": "The film is modelled by 6 cubic and periodic cells of 155 atoms, with no surface and no hydrogen of their own. They're fully oxidised (In at +3, W at +6, Zn at +2), so no cation dopes them, and they have no carriers. A learned potential cooled each from a melt, at 30 K/ps from 1,900 to 700 K, at no pressure. Its cations began mixed at random, and cells so small can't show whether they would separate. r²SCAN relaxed the cells to zero pressure, though a cube keeps a shear stress, mostly of 1 to 2 GPa, and aged them: it put a vacancy (neutral, and +2) or a proton at each O, or a hydride beside each metal atom, relaxed, undid that and relaxed again, and kept forms that were over 0.04 eV lower with no O–O or metal–metal bond. A wider search can still find lower ones. A sputtered or ALD film isn't made so, and its structure may differ.", "known_errors": "A random sample of defects was repeated, across some tens of amorphous oxides of In or Sn with various other cations. At the same structures, 55 r²SCAN barriers differed in VASP by 0.04 eV (root mean square; 5% of their mean). Against the RPA at the same structures, 227 barriers differed by 14% of their mean in r²SCAN, 8% in HSE06, 7% in DD-PBE0 and 18% in HISS (root mean squares). On average r²SCAN's were 7% lower, and HISS's 7% higher. The following tests are of the same methods in amorphous In–Ga–Zn oxides, and not in this film. At 34 sites r²SCAN's search was repeated with twice the effort and another seed. Of their 50 lowest barriers, 37 stayed within 0.05 eV. The rest moved by a median of 24%, and three several-fold, mostly as the defect began in another form. At the full cutoff and with opposite finite differences, 12 hops' r²SCAN prefactors moved by 0.08 of a decade (root mean square; 20%), but the harmonic approximation itself wasn't tested. Converged again in cells eight times as large, in r²SCAN at the lower cutoff, 61 barriers moved by 0.10 eV (root mean square; 12% of their mean), and most where the defect rearranges the film widely. Nine more had saddles whose filled level lay over r²SCAN's conduction edge or within 0.3 eV of it, and at least four of those ionised. Even with their electrons kept at the defect, the nine fell by 25% on average (17% in HSE06 at those structures), and two by over 75%. ", "lab_check": "Nothing that this method gives for defects in this film has been checked against measurements. Against six measured amorphous oxides with Sn or Mg, HSE06's gaps were on average 31% too narrow, and HISS's and DD-PBE0's 12 and 15% off (root mean squares). What follows is of the same method in oxides of In, Ga and Zn alone. We found no measured barrier or rate that is known to be this defect's, so these values are unchecked. Models of films' anneals and transistors' drift that were built on like calculations have missed their tests against measurements.", "cell": {"atoms": "In30 W10 Zn20 O95", "side_Å": 12.66, "film's_density_g/cm³": 6.67}, "site": "cell 4, site 132 (In3Zn), an O that was chosen at random, apart from its cell's others, but its defect then led to a lower form of the cell, in which it needn't be a typical one", "charges": [{"charge": "+2", "start": {"vacant_O_site_in_the_perfect_film": {"its_metals_(and_how_many_O_each_has)": "Zn at 1.97 Å (4 O), In at 2.05 Å (5 O), In at 2.13 Å (6 O), In at 2.18 Å (7 O)", "Bader_charge_e": -1.28, "electron's_potential_energy_over_the_mean_at_O_eV": 0.18}}, "search": "13 relaxations at neighbouring places, 36 NEBs and 39 saddles", "hops": [{"hop": "the vacancy moves", "saddles_on_the_way": 2, "film's_change": {"furthest_move": "O by 1.90 Å", "move_over_0.5_Å": "9 O, 3 In, 2 Zn and 1 W", "bonds_broken": "8 In–O and 2 Zn–O", "bonds_made": "7 In–O, 1 W–O and 5 Zn–O"}, "saddle": {"its_unstable_mode_moves_most": "O", "moving_O's_metals": "In at 2.05 Å (6 O), In at 2.07 Å (6 O), In at 2.28 Å (5 O)", "atoms_within_3.5_Å_of_the_moving_O_xyz": "O 0.00 0.00 0.00; In 1.67 -0.98 0.68; In -1.32 1.03 -1.22; In -0.81 0.75 2.00; O 0.04 -1.27 2.26; O -2.51 0.46 0.51; In -0.15 -1.97 -2.08; O 0.22 1.79 -2.36; Zn -1.15 -2.47 1.31; O 2.94 0.03 -0.90; O 1.53 -2.55 -0.84; O -0.87 3.00 0.04; Zn 1.92 0.86 -2.41; O -1.83 -0.65 -2.61; O 0.70 2.09 2.49", "imaginary_wavenumber_cm⁻¹": 90}, "end": {"metals_about_the_emptied_site": "In4"}, "end_over_the_start_eV": {"r²SCAN": -0.17, "HSE06": -0.26, "DD-PBE0": -0.26, "HISS": -0.38, "HSE06, relaxed": -0.26}, "barrier_eV": {"r²SCAN": 0.51, "HSE06": 0.6, "DD-PBE0": 0.6, "HISS": 0.67, "HSE06, relaxed": 0.58}, "barrier's_range_across_methods": {"eV": 0.15, "percent_of_their_mean": 26}, "zero-point_change_eV": -0.06, "rates": {"100 °C": {"prefactor_THz": 200.0, "log10_of_the_rate_per_second": {"r²SCAN": 7.4, "HSE06": 6.2, "DD-PBE0": 6.2, "HISS": 5.3, "HSE06, relaxed": 6.5}, "range_in_decades": 2.1}, "250 °C": {"prefactor_THz": 160.0, "log10_of_the_rate_per_second": {"r²SCAN": 9.3, "HSE06": 8.5, "DD-PBE0": 8.4, "HISS": 7.8, "HSE06, relaxed": 8.6}, "range_in_decades": 1.5}, "400 °C": {"prefactor_THz": 150.0, "log10_of_the_rate_per_second": {"r²SCAN": 10.3, "HSE06": 9.7, "DD-PBE0": 9.7, "HISS": 9.2, "HSE06, relaxed": 9.8}, "range_in_decades": 1.1}}}, {"hop": "the vacancy moves", "saddles_on_the_way": 2, "at_the_highest": "a rearrangement on the way", "film's_change": {"furthest_move": "O by 2.03 Å", "move_over_0.5_Å": "10 O, 4 Zn, 1 W and 2 In", "bonds_broken": "5 In–O and 6 Zn–O", "bonds_made": "6 In–O, 1 W–O and 5 Zn–O"}, "saddle": {"its_unstable_mode_moves_most": "O", "moving_O's_metals": "In at 2.06 Å (5 O), In at 2.07 Å (6 O), Zn at 2.21 Å (4 O)", "atoms_within_3.5_Å_of_the_moving_O_xyz": "O 0.00 0.00 0.00; In -0.95 0.35 -1.79; In 0.87 1.53 1.09; Zn -1.70 -0.11 1.41; O -0.48 -2.40 -1.25; In 1.33 -2.39 -0.33; O -0.78 1.18 2.60; O -1.85 -1.99 1.22; Zn 2.35 0.92 -1.85; O -2.76 -0.91 -1.16; O 0.67 1.37 -2.76; O 2.35 0.48 2.11; O 2.20 2.38 -0.57; O -0.32 3.21 0.76", "imaginary_wavenumber_cm⁻¹": 54}, "end": {"metals_about_the_emptied_site": "In3Zn"}, "end_over_the_start_eV": {"r²SCAN": 0.3, "HSE06": 0.12, "DD-PBE0": 0.12, "HISS": -0.1, "HSE06, relaxed": 0.13}, "barrier_eV": {"r²SCAN": 0.74, "HSE06": 0.75, "DD-PBE0": 0.75, "HISS": 0.72, "HSE06, relaxed": 0.74}, "barrier's_range_across_methods": {"eV": 0.02, "percent_of_their_mean": 3}, "zero-point_change_eV": 0.0, "rates": {"100 °C": {"prefactor_THz": 20.0, "log10_of_the_rate_per_second": {"r²SCAN": 3.3, "HSE06": 3.2, "DD-PBE0": 3.2, "HISS": 3.5, "HSE06, relaxed": 3.3}, "range_in_decades": 0.3}, "250 °C": {"prefactor_THz": 21.0, "log10_of_the_rate_per_second": {"r²SCAN": 6.2, "HSE06": 6.1, "DD-PBE0": 6.1, "HISS": 6.4, "HSE06, relaxed": 6.2}, "range_in_decades": 0.2}, "400 °C": {"prefactor_THz": 22.0, "log10_of_the_rate_per_second": {"r²SCAN": 7.8, "HSE06": 7.8, "DD-PBE0": 7.8, "HISS": 7.9, "HSE06, relaxed": 7.8}, "range_in_decades": 0.2}}}, {"hop": "the vacancy moves", "saddles_on_the_way": 2, "film's_change": {"furthest_move": "O by 2.41 Å", "move_over_0.5_Å": "11 O, 5 Zn, 4 In and 1 W", "bonds_broken": "8 In–O and 5 Zn–O", "bonds_made": "6 In–O, 1 W–O and 6 Zn–O"}, "saddle": {"its_unstable_mode_moves_most": "O", "moving_O's_metals": "In at 2.04 Å (5 O), In at 2.05 Å (5 O), In at 2.59 Å (6 O)", "atoms_within_3.5_Å_of_the_moving_O_xyz": "O 0.00 0.00 0.00; In 0.29 1.98 0.42; In 1.66 -1.03 -0.63; O -1.26 -2.23 0.25; In -1.62 -1.28 -1.57; Zn 0.09 -0.92 2.61; O -0.97 1.68 2.17; O 0.52 -1.87 -2.21; O -1.29 2.90 -0.63; O 2.74 0.28 -1.80; O 1.79 2.13 2.00; O 3.07 -1.22 0.92; O 1.68 2.94 -0.74; O -1.77 -0.66 2.93; O 1.46 -3.18 0.03", "imaginary_wavenumber_cm⁻¹": 137}, "end": {"metals_about_the_emptied_site": "In3"}, "end_over_the_start_eV": {"r²SCAN": -0.08, "HSE06": -0.25, "DD-PBE0": -0.25, "HISS": -0.45, "HSE06, relaxed": -0.26}, "barrier_eV": {"r²SCAN": 0.81, "HSE06": 0.75, "DD-PBE0": 0.75, "HISS": 0.71, "HSE06, relaxed": 0.73}, "barrier's_range_across_methods": {"eV": 0.1, "percent_of_their_mean": 13}, "zero-point_change_eV": 0.01, "rates": {"100 °C": {"prefactor_THz": 5.3, "log10_of_the_rate_per_second": {"r²SCAN": 1.8, "HSE06": 2.6, "DD-PBE0": 2.5, "HISS": 3.2, "HSE06, relaxed": 2.8}, "range_in_decades": 1.4}, "250 °C": {"prefactor_THz": 5.8, "log10_of_the_rate_per_second": {"r²SCAN": 5.0, "HSE06": 5.5, "DD-PBE0": 5.5, "HISS": 5.9, "HSE06, relaxed": 5.7}, "range_in_decades": 1.0}, "400 °C": {"prefactor_THz": 5.9, "log10_of_the_rate_per_second": {"r²SCAN": 6.7, "HSE06": 7.1, "DD-PBE0": 7.1, "HISS": 7.5, "HSE06, relaxed": 7.3}, "range_in_decades": 0.8}}}]}, {"charge": "0", "start": {"vacant_O_site_in_the_perfect_film": {"its_metals_(and_how_many_O_each_has)": "Zn at 1.97 Å (4 O), In at 2.05 Å (5 O), In at 2.13 Å (6 O), In at 2.18 Å (7 O)", "Bader_charge_e": -1.28, "electron's_potential_energy_over_the_mean_at_O_eV": 0.18}, "trapped_electrons": {"of_the_highest_filled_level": "In with 4 O has 19% (and gains 0.74 e), Zn with 3 O has 10% (and gains 0.22 e), In with 5 O has 6% (and gains 0.18 e)", "closest_of_those_metals": "In–Zn at 2.96 Å, against 3.52 in the perfect film"}}, "search": "14 relaxations at neighbouring places, 17 NEBs and 14 saddles", "ionising": "It can give electrons to the conduction band. In r²SCAN the lowest such way found has its top 0.80 eV over the start. That is only an upper bound, and has no rate, since the band lies well over its true edge at this k-point. That way is lower than any hop that was found at this charge, so in r²SCAN it would probably ionise first.", "hops": [{"hop": "the vacancy moves", "saddles_on_the_way": 1, "film's_change": {"furthest_move": "O by 2.66 Å", "move_over_0.5_Å": "1 O, 1 Zn and 1 In", "bonds_broken": "2 In–O and 1 Zn–O", "bonds_made": "2 In–O and 1 Zn–O"}, "saddle": {"its_unstable_mode_moves_most": "O", "moving_O's_metals": "Zn at 1.83 Å (4 O), In at 2.05 Å (5 O), In at 2.31 Å (5 O)", "atoms_within_3.5_Å_of_the_moving_O_xyz": "O 0.00 0.00 0.00; Zn -1.40 -1.16 -0.21; In 1.93 0.54 -0.44; In -0.42 1.79 1.40; O 0.77 2.34 -0.50; O -2.13 1.87 -0.25; O 1.96 -1.06 -1.90; In 0.14 -0.56 -2.94; O -1.04 -3.01 0.09; O -3.11 -0.55 0.41; O -1.67 -1.65 -2.27; In -0.90 2.60 -1.84; In 0.45 -0.28 3.36; O 3.30 -0.30 0.89", "imaginary_wavenumber_cm⁻¹": 146}, "end": {"trapped_electrons": {"of_the_highest_filled_level": "In with 3 O has 24% (and gains 0.84 e), Zn with 3 O has 14% (and gains 0.28 e)", "closest_of_those_metals": "In–Zn at 2.75 Å, against 3.45 in the perfect film"}, "metals_about_the_emptied_site": "In3Zn"}, "end_over_the_start_eV": {"r²SCAN": 0.18, "HSE06": 0.1, "DD-PBE0": 0.09, "HISS": -0.07, "HSE06, relaxed": 0.1}, "barrier_eV": {"r²SCAN": 1.83, "HSE06": 2.01, "DD-PBE0": 2.03, "HISS": 2.28, "HSE06, relaxed": 1.98}, "barrier's_range_across_methods": {"eV": 0.45, "percent_of_their_mean": 22}, "zero-point_change_eV": 0.0, "rates": {"100 °C": {"prefactor_THz": 23.0, "log10_of_the_rate_per_second": {"r²SCAN": -11.4, "HSE06": -13.8, "DD-PBE0": -14.1, "HISS": -17.4, "HSE06, relaxed": -13.3}, "range_in_decades": 6.0}, "250 °C": {"prefactor_THz": 26.0, "log10_of_the_rate_per_second": {"r²SCAN": -4.2, "HSE06": -6.0, "DD-PBE0": -6.2, "HISS": -8.5, "HSE06, relaxed": -5.6}, "range_in_decades": 4.3}, "400 °C": {"prefactor_THz": 27.0, "log10_of_the_rate_per_second": {"r²SCAN": -0.3, "HSE06": -1.6, "DD-PBE0": -1.8, "HISS": -3.6, "HSE06, relaxed": -1.4}, "range_in_decades": 3.4}}}], "notes": ["The search went on past any minimum in which its electrons stayed on the same two metals, or in the same lone pair of a Sn, Sb or Ge, and counted that as its own site."]}], "note_on_the_runs": "A run of rough relaxations has up to four, with the time of all and the steps of the longest.", "run_times": ["rough r²SCAN relaxations of a search, in our DFT code, 8 runs (154 atoms): 169 to 632 s each on 4 vCPUs (AMD EPYC).", "rough r²SCAN bands, with their saddles and descents, in our DFT code, 53 runs (154 atoms): 284 to 7,651 s each on 4 vCPUs (AMD EPYC, Intel Xeon).", "r²SCAN saddle search and single point, in our DFT code, 5 runs (154 atoms): 250 to 312 s each on 8 vCPUs (AMD EPYC, Intel Xeon).", "single points in HSE06, DD-PBE0, HISS, with the search for lower states, in our DFT code, 8 runs (154 atoms): 46 to 118 s each on one H100.", "HSE06 saddle search and single point, in our DFT code, 4 runs (154 atoms): 41 to 48 s each on one H100.", "r²SCAN relaxation and single point, in our DFT code, 4 runs (154 atoms): 250 to 373 s each on 8 vCPUs (AMD EPYC, Intel Xeon).", "HSE06 relaxation and single point, in our DFT code, 4 runs (154 atoms): 26 to 30 s each on one H100.", "the whole cell's rough r²SCAN force constants, by finite differences, in our DFT code, 7 runs (154 atoms): 144 to 202 s each on one H100.", "single points in r²SCAN, HSE06, DD-PBE0, HISS, with the search for lower states, in our DFT code, 2 runs (154 atoms): 48 to 63 s each on one H100."]}